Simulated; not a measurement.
{"property": "how strain changes a point defect's energies", "host": "rock-salt MgO", "formula": "MgO", "defect": "Ga on a site of Mg", "symbol": "Ga_Mg", "method": "Plane-wave PAW DFT, in a supercell of 160 sites with one k-point away from Γ, Gaussian smearing of 0.01 eV and no symmetry, at 0 K and without vibrations, dispersion or spin–orbit coupling. Each charge starts from its own lowest site, structure and spin, which a search of many sites, rebonded shapes and random moves had found in r²SCAN and HSE06, without strain and with an older build. HSE06 relaxed the atoms to 0.005 eV/Å without strain, and to 0.01 at each strain of the series. DD-r²SCAN and r²SCAN each moved the atoms again, without strain. Each method has its own lattice and elastic constants, and its cutoff's middle is 510 eV in HSE06, 570 eV in DD-r²SCAN and 570 eV in r²SCAN. DD-r²SCAN is a dielectric-dependent global hybrid on r²SCAN, whose 33.3% of exact exchange is the inverse of r²SCAN's optical permittivity. G₀W₀ gives only the slope of the host's gap, on r²SCAN's orbitals and lattice and among 6×6×6 k-points. Each relaxed cell was searched for lower electronic states. A strained one starts from the unstrained structure and magnetic order, so another form may come lower under strain. Dipoles come from the stress less the perfect supercell's, averaged over the defect's own symmetry. Charged formation energies have Kumagai and Oba's correction, with r²SCAN's static permittivity and its slope in the strain. Their dipoles take the band edge's own slope, in place of the program's estimated offset.", "known_error": "Against measurements, and as a share of their mean size, HSE06 missed the volumes of 12 dopants in Si, Ge, GaAs and diamond by 20% on average, the pressure shifts of 16 levels in Si, Ge, GaAs and InP by 19%, and the traceless dipoles of 6 defects in Si and diamond by 26%, with every clear sign right. Most of those levels' shifts are largely the band's own. No other host was checked, and so no oxide or nitride.", "definitions": "Strain and stress are positive in tension. The conventional cell's a lies along x and its b in the plane of x and y, and tensors are listed as xx, yy, zz, yz, xz and xy. The elastic dipole is minus the formation energy's slope in the strain, with the atoms' chemical potentials fixed. The relaxation volume is that energy's slope in the pressure, where 1 Å³ is 6.24 meV/GPa. It's the crystal's change of volume at a fixed number of sites. An atom's listed neighbours are only its nearest, and may leave out bonds that are over about a tenth longer. A charged defect's values depend on where its electrons go, and have the Fermi level tied to the valence band's top unless they name the conduction band. Where a strain splits either edge, dipoles and slopes take its mean, while the series takes the highest valence state and the lowest conduction one. Under biaxial strain the crystal is a film on the named plane with a free face, and under uniaxial stress a bar along the named direction with free sides, both by linear elasticity.", "notes": [], "host_crystal": {"space_group": "Fm-3m", "a_b_c_Å": {"HSE06": [4.202, 4.202, 4.202], "DD-r²SCAN": [4.166, 4.166, 4.166], "r²SCAN": [4.204, 4.204, 4.204]}, "volume_per_atom_Å3": {"HSE06": 9.27, "DD-r²SCAN": 9.04, "r²SCAN": 9.29}, "bulk_modulus_GPa": {"HSE06": 167, "DD-r²SCAN": 181, "r²SCAN": 167}, "elastic_constants_in_HSE06_GPa": {"C11": 306, "C12": 97, "C44": 155}, "band_gap_eV": {"HSE06": 6.55, "DD-r²SCAN": 8.94, "r²SCAN": 5.69}, "gap_under_pressure_meV_per_GPa": {"HSE06": 64.5, "DD-r²SCAN": 64.7, "r²SCAN": 61.2, "G₀W₀": 73.0}, "dipole_to_add_per_unit_charge_for_the_conduction_band_in_HSE06_eV": [10.8, 10.8, 10.8, 0.0, 0.0, 0.0]}, "states": [{"charge": 1, "net_spin_μB": 0, "structure_in_HSE06": {"point_group_within_0.1_Å": "m-3m", "in_words": "One Ga has 6 O at 2.02 Å, and lies on a site of Mg, which in the perfect crystal has 6 neighbours at a mean 2.10 Å.", "nearest_atoms_Å": ["Ga 0.00 0.00 0.00", "O 0.00 0.00 -2.02", "O -2.02 0.00 0.00", "O 2.02 0.00 0.00", "O 0.00 0.00 2.02", "O 0.00 -2.02 0.00", "O 0.00 2.02 0.00"]}, "Bader_charges_and_volumes_in_HSE06": "Ga +1.97 e and 7.0 Å³; the perfect host's Mg +1.74 e and 4.5 Å³; the perfect host's O -1.74 e and 14.1 Å³", "elastic_dipole_eV": {"HSE06": [-0.6, -0.6, -0.6, 0.0, 0.0, 0.0], "DD-r²SCAN": [-0.9, -0.9, -0.9, 0.0, 0.0, 0.0], "r²SCAN": [-0.5, -0.5, -0.5, 0.0, 0.0, 0.0]}, "relaxation_volume_Å3": {"HSE06": -0.6, "DD-r²SCAN": -0.8, "r²SCAN": -0.4}, "relaxation_volume_with_the_Fermi_level_at_the_conduction_band_Å3": {"HSE06": 9.7, "DD-r²SCAN": 9.6, "r²SCAN": 9.4}, "slopes_of_the_formation_energy": {"meV_per_%_of_biaxial_strain": {"(0 0 1)": {"HSE06": 9, "DD-r²SCAN": 13, "r²SCAN": 6}}, "meV_per_%_of_strain_under_uniaxial_stress": {"[1 1 0]": {"HSE06": 4, "DD-r²SCAN": 6, "r²SCAN": 3}}}}, {"charge": -1, "net_spin_μB": 0, "structure_in_HSE06": {"point_group_within_0.1_Å": "m-3m", "in_words": "One Ga has 6 O at 2.31 Å, and lies on a site of Mg, which in the perfect crystal has 6 neighbours at a mean 2.10 Å.", "nearest_atoms_Å": ["Ga 0.00 0.00 0.00", "O 0.00 0.00 -2.31", "O -2.31 0.00 0.00", "O 0.00 -2.31 0.00", "O 2.31 0.00 0.00", "O 0.00 2.31 0.00", "O 0.00 0.00 2.31"]}, "Bader_charges_and_volumes_in_HSE06": "Ga +0.77 e and 13.0 Å³", "elastic_dipole_eV": {"HSE06": [15.3, 15.3, 15.3, 0.0, 0.0, 0.0], "DD-r²SCAN": [16.5, 16.5, 16.5, 0.0, 0.0, 0.0], "r²SCAN": [14.9, 14.9, 14.9, 0.0, 0.0, 0.0]}, "relaxation_volume_Å3": {"HSE06": 14.7, "DD-r²SCAN": 14.6, "r²SCAN": 14.3}, "relaxation_volume_with_the_Fermi_level_at_the_conduction_band_Å3": {"HSE06": 4.4, "DD-r²SCAN": 4.2, "r²SCAN": 4.5}, "slopes_of_the_formation_energy": {"meV_per_%_of_biaxial_strain": {"(0 0 1)": {"HSE06": -209, "DD-r²SCAN": -231, "r²SCAN": -207}}, "meV_per_%_of_strain_under_uniaxial_stress": {"[1 1 0]": {"HSE06": -100, "DD-r²SCAN": -108, "r²SCAN": -98}}}}], "levels": [{"transition": "(+1/-1)", "above_the_valence_band_eV": {"HSE06": 5.69, "DD-r²SCAN": 7.26, "r²SCAN": 4.91}, "growth_of_its_distance_from_the_valence_band_meV_per_GPa": {"HSE06": 48, "DD-r²SCAN": 48, "r²SCAN": 46}, "growth_of_its_distance_from_the_conduction_band_meV_per_GPa": {"HSE06": 17, "DD-r²SCAN": 17, "r²SCAN": 15}}], "agreement_of_the_methods": "Each of the defect's volumes and slopes has 3 methods. Of the 9 that aren't close to zero, they agree on every sign, and their range is a median 9% of the largest size. They agree on the order of the charges' volumes.", "series_in_HSE06": {"hydrostatic_pressure": {"volume_change_%": [-1.5, 0.0, 1.5], "pressure_GPa": [2.59, 0.0, -2.42], "band_gap_eV": [6.718, 6.554, 6.395], "charge_+1": {"change_in_formation_energy_meV": [-8, 0, 9], "the_same_at_the_conduction_band_meV": [155, 0, -150], "mean_distance_from_Ga_to_its_6_nearest_O_Å": [2.016, 2.024, 2.031]}, "charge_-1": {"change_in_formation_energy_meV": [232, 0, -226], "mean_distance_from_Ga_to_its_6_nearest_O_Å": [2.297, 2.309, 2.321]}, "(+1/-1)_above_the_valence_band_eV": [5.813, 5.693, 5.575]}, "biaxial_strain_on_(0 0 1)": {"strain_%": [-2.0, -1.0, 0.0, 1.0, 2.0], "stress_GPa": [-7.76, -3.63, 0.0, 3.2, 6.02], "volume_change_per_unit_strain": 1.36, "band_gap_eV": [6.792, 6.671, 6.554, 6.392, 6.232], "rise_of_the_valence_top_beyond_its_mean_slope_meV": [51, 29, 0, 15, 28], "charge_+1": {"change_in_formation_energy_meV": [32, 20, 0, 22, 41], "the_same_at_the_conduction_band_meV": [270, 136, 0, -140, -282], "mean_distance_from_Ga_to_its_6_nearest_O_Å": [2.01, 2.017, 2.024, 2.03, 2.036]}, "charge_-1": {"change_in_formation_energy_meV": [381, 184, 0, -219, -429], "mean_distance_from_Ga_to_its_6_nearest_O_Å": [2.288, 2.298, 2.309, 2.319, 2.33]}, "(+1/-1)_above_the_valence_band_eV": [5.867, 5.775, 5.693, 5.572, 5.458]}, "uniaxial_stress_along_[1 1 0]": {"strain_%": [-1.0, 0.0, 1.0], "stress_GPa": [-3.36, 0.0, 3.15], "volume_change_per_unit_strain": 0.65, "band_gap_eV": [6.59, 6.554, 6.438], "rise_of_the_valence_top_beyond_its_mean_slope_meV": [33, 0, 45], "charge_+1": {"change_in_formation_energy_meV": [29, 0, 49], "the_same_at_the_conduction_band_meV": [64, 0, -67], "mean_distance_from_Ga_to_its_6_nearest_O_Å": [2.021, 2.024, 2.027]}, "charge_-1": {"change_in_formation_energy_meV": [65, 0, -146], "mean_distance_from_Ga_to_its_6_nearest_O_Å": [2.304, 2.309, 2.314]}, "(+1/-1)_above_the_valence_band_eV": [5.711, 5.693, 5.595]}}, "run_times": ["HSE06 relaxation and search for lower states of the perfect supercell, in the DFT code (160 atoms): 27 s on one H100.", "HSE06 relaxation and search for lower states, in the DFT code, 2 runs (160 atoms): 751 to 916 s each on 16 vCPUs (AMD EPYC, Intel Xeon).", "HSE06 relaxations and searches for lower states under strain of the perfect supercell, in the DFT code (160 atoms): 40 s on one H100.", "HSE06 relaxations and searches for lower states under strain of the perfect supercell, in the DFT code, 2 runs (160 atoms): 38 to 82 s each on one H200.", "HSE06 relaxations and searches for lower states under strain, in the DFT code, 2 runs (160 atoms): 8,985 to 9,911 s each on 16 vCPUs (AMD EPYC 9755).", "DD-r²SCAN relaxation and search for lower states of the perfect supercell, in the DFT code (160 atoms): 33 s on one H200.", "DD-r²SCAN relaxation and search for lower states, in the DFT code, 2 runs (160 atoms): 1,279 to 1,602 s each on 16 vCPUs (Intel Xeon).", "r²SCAN relaxation and search for lower states of the perfect supercell, in the DFT code (160 atoms): 104 s on 8 vCPUs (AMD EPYC).", "r²SCAN relaxation and search for lower states, in the DFT code, 2 runs (160 atoms): 124 to 131 s each on 8 vCPUs (Intel Xeon)."]}